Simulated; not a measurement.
{"property": "how strain changes a point defect's energies", "host": "α-quartz", "formula": "SiO2", "defect": "an interstitial Au", "symbol": "Au_i", "method": "Plane-wave PAW DFT, in a supercell of 144 sites with one k-point away from Γ, Gaussian smearing of 0.01 eV and no symmetry, at 0 K and without vibrations, dispersion or spin–orbit coupling. Each charge starts from its own lowest site, structure and spin, which a search of many sites, rebonded shapes and random moves had found in r²SCAN and HSE06, without strain. HSE06 relaxed the atoms to 0.005 eV/Å without strain, and to 0.01 at each strain of the series. DD-r²SCAN and r²SCAN each moved the atoms again, without strain. Each method has its own lattice and elastic constants, and its cutoff's middle is 510 eV in HSE06, 570 eV in DD-r²SCAN and 570 eV in r²SCAN. DD-r²SCAN is a dielectric-dependent global hybrid on r²SCAN, whose 41.7% of exact exchange is the inverse of r²SCAN's optical permittivity. G₀W₀ gives only the slope of the host's gap, on r²SCAN's orbitals and lattice and among 4×4×2 k-points, and warned that its gap or screening isn't converged. Each relaxed cell was searched for lower electronic states, with an open shell's net spin held. A strained one starts from the unstrained structure and magnetic order, so another form may come lower under strain. Dipoles come from the stress less the perfect supercell's, averaged over the defect's own symmetry. Charged formation energies have Kumagai and Oba's correction, with r²SCAN's static permittivity and its slope in the strain. Their dipoles take the band edge's own slope, in place of the program's estimated offset.", "known_error": "Against measurements, and as a share of their mean size, HSE06 missed the volumes of 12 dopants in Si, Ge, GaAs and diamond by 20% on average, the pressure shifts of 16 levels in Si, Ge, GaAs and InP by 19%, and the traceless dipoles of 6 defects in Si and diamond by 26%, with every clear sign right. Most of those levels' shifts are largely the band's own. No other host was checked, and so no oxide or nitride.", "definitions": "Strain and stress are positive in tension. The conventional cell's a lies along x and its b in the plane of x and y, and tensors are listed as xx, yy, zz, yz, xz and xy. The elastic dipole is minus the formation energy's slope in the strain, with the atoms' chemical potentials fixed. The relaxation volume is that energy's slope in the pressure, where 1 Å³ is 6.24 meV/GPa. It's the crystal's change of volume at a fixed number of sites. An atom's listed neighbours are only its nearest, and may leave out bonds that are over about a tenth longer. A charged defect's values depend on where its electrons go, and have the Fermi level tied to the valence band's top unless they name the conduction band. Where a strain splits either edge, dipoles and slopes take its mean, while the series takes the highest valence state and the lowest conduction one. Under biaxial strain the crystal is a film on the named plane with a free face, and under uniaxial stress a bar along the named direction with free sides, both by linear elasticity. Slopes are for the printed orientation under each equivalent plane or direction. The series takes at each sign the one that lowers the energy most, as if the defect could turn. Each charge is oriented and turned by itself, so the difference of two charges' printed slopes needn't be a level's. The values hold only for the printed form and its copies under the host's symmetry. Any form on an unlike site or along an unlike bond wasn't strained, though it can lie close in energy and have slopes of the other sign.", "notes": ["In this host relaxation volumes, and the slopes that follow from them, can depend on the supercell's size. In r²SCAN a larger supercell changed 5 of 14 tested states' relaxation volumes in this host by 12 to 26%.", "A charged state's volume from the pressure series' energies is rough in this host. A level that involves a strongly relaxed state can depend on the cell. ", "At the charge -1: The search had doubts of its own about this state, such as a rearranged host or a poor fit to a point charge.", "All the methods share a supercell and k-point that needn't have the host's symmetry. Where an unpaired electron has nearly equal orbitals to choose from, that can pick one or turn the dipole.", "At a biaxial strain of +2% in HSE06, the charge -1 may have changed its form, as an atom moved 0.48 Å and its energy is 23 meV lower than the stresses account for.", "In HSE06 the relaxation volume of the charge +2 is 7.8 Å³ by the energies at the two pressures, against 9.4 by the stress, so it's unsure or changes quickly with the volume."], "host_crystal": {"space_group": "P3_221", "a_b_c_Å": {"HSE06": [4.982, 4.982, 5.467], "DD-r²SCAN": [4.904, 4.904, 5.392], "r²SCAN": [4.919, 4.919, 5.416]}, "volume_per_atom_Å3": {"HSE06": 13.06, "DD-r²SCAN": 12.48, "r²SCAN": 12.61}, "bulk_modulus_GPa": {"HSE06": 32, "DD-r²SCAN": 36, "r²SCAN": 38}, "elastic_constants_in_HSE06_GPa": {"C11": 87, "C12": -3, "C13": 7, "C14": 20, "C24": -20, "C33": 94, "C44": 55, "C56": 20, "C66": 45}, "band_gap_eV": {"HSE06": 7.7, "DD-r²SCAN": 10.63, "r²SCAN": 6.61}, "gap_under_pressure_meV_per_GPa": {"HSE06": 105.0, "DD-r²SCAN": 129.0, "r²SCAN": 93.1, "G₀W₀": 77.2}, "dipole_to_add_per_unit_charge_for_the_conduction_band_in_HSE06_eV": [3.5, 3.5, 3.0, 0.0, 0.0, 0.0]}, "states": [{"charge": 2, "net_spin_μB": 1, "structure_in_HSE06": {"point_group_within_0.04_Å": "2", "in_words": "One Au lies between the sites, with 2 O at 2.03 Å. The largest moments, in μB, are 0.60 on Au.", "nearest_atoms_Å": ["Au 0.00 0.00 0.00", "O -1.74 -1.04 0.18", "O 1.77 0.99 -0.18"]}, "Bader_charges_and_volumes_in_HSE06": "Au +1.06 e and 19.4 Å³; the perfect host's O -1.68 e and 18.2 Å³; the perfect host's Si +3.35 e and 2.7 Å³", "elastic_dipole_eV": {"HSE06": [3.9, 1.1, 0.4, -0.3, -0.4, 2.4], "DD-r²SCAN": [4.3, 1.0, 0.7, -0.2, -0.4, 2.8], "r²SCAN": [4.5, 1.3, 1.5, -0.1, -0.3, 2.8]}, "relaxation_volume_Å3": {"HSE06": 9.4, "DD-r²SCAN": 9.3, "r²SCAN": 10.5}, "relaxation_volume_with_the_Fermi_level_at_the_conduction_band_Å3": {"HSE06": 43.1, "DD-r²SCAN": 50.6, "r²SCAN": 40.4}, "slopes_of_the_formation_energy": {"meV_per_%_of_biaxial_strain": {"(0 0 1)": {"HSE06": -49, "DD-r²SCAN": -51, "r²SCAN": -55}}, "meV_per_%_of_strain_under_uniaxial_stress": {"[1 0 0], [1 1 0]": {"HSE06": -39, "DD-r²SCAN": -42, "r²SCAN": -42}, "[0 1 0]": {"HSE06": 7, "DD-r²SCAN": 17, "r²SCAN": 16}}}}, {"charge": 1, "net_spin_μB": 0, "structure_in_HSE06": {"point_group_within_0.1_Å": "2", "in_words": "One Au lies between the sites, with 2 O at 2.06 Å.", "nearest_atoms_Å": ["Au 0.00 0.00 0.00", "O -1.73 -1.11 0.13", "O 1.83 0.95 -0.13"]}, "Bader_charges_and_volumes_in_HSE06": "Au +0.56 e and 22.8 Å³", "elastic_dipole_eV": {"HSE06": [5.9, 4.2, 3.8, -0.1, -0.2, 1.6], "DD-r²SCAN": [6.8, 4.5, 4.0, 0.2, 0.3, 1.9], "r²SCAN": [6.4, 4.5, 4.1, 0.3, 0.4, 1.7]}, "relaxation_volume_Å3": {"HSE06": 23.5, "DD-r²SCAN": 23.1, "r²SCAN": 21.4}, "relaxation_volume_with_the_Fermi_level_at_the_conduction_band_Å3": {"HSE06": 40.4, "DD-r²SCAN": 43.8, "r²SCAN": 36.3}, "slopes_of_the_formation_energy": {"meV_per_%_of_biaxial_strain": {"(0 0 1)": {"HSE06": -95, "DD-r²SCAN": -106, "r²SCAN": -100}}, "meV_per_%_of_strain_under_uniaxial_stress": {"[1 0 0], [1 1 0]": {"HSE06": -55, "DD-r²SCAN": -57, "r²SCAN": -52}, "[0 1 0]": {"HSE06": -26, "DD-r²SCAN": -21, "r²SCAN": -21}}}}, {"charge": -1, "net_spin_μB": 0, "structure_in_HSE06": {"point_group_within_0.1_Å": "1", "in_words": "One Au lies between the sites, with 1 Si at 2.23 Å and 1 O at 2.39 Å. One Si lies between the sites, with 4 O at 1.58 to 1.66 Å. One O has 2 Si at 1.62 to 1.70 Å, and lies 0.60 Å from a site of O, which in the perfect crystal has 2 neighbours at a mean 1.61 Å. A site of Si, which in the perfect crystal has 4 neighbours at a mean 1.61 Å, is empty, with 3 O at 1.68 to 1.72 Å from its middle. A site of O, which in the perfect crystal has 2 neighbours at a mean 1.61 Å, is empty, with 1 Si at 1.70 Å from its middle. In all, the count of empty sites is 2, and that of guests and atoms off their own sites 4. The host's other largest moves are O by 0.55 Å, O by 0.44 Å, O by 0.42 Å and O by 0.31 Å.", "nearest_atoms_Å": ["Si 0.24 -0.25 0.08", "Au -2.06 0.98 1.31", "O 2.61 -1.70 -2.52", "O 1.11 -1.12 -0.91", "O 0.37 1.29 -0.29", "Si 3.38 -1.80 -1.10", "O -1.31 -0.78 -0.12", "O 0.64 -0.43 1.64", "Si 0.91 -1.63 -2.60", "Si -1.78 2.74 2.66", "O -0.51 -2.43 -2.09", "O -2.68 2.56 4.01"]}, "Bader_charges_and_volumes_in_HSE06": "Au -0.55 e and 31.3 Å³; Si +3.33 e and 2.7 Å³; O -1.66 e and 16.7 Å³", "elastic_dipole_eV": {"HSE06": [13.8, 12.4, 2.5, 3.6, -4.2, -1.9], "DD-r²SCAN": [14.0, 14.1, 3.2, 4.2, -3.5, -0.9], "r²SCAN": [13.5, 14.1, 3.5, 3.8, -2.6, -0.2]}, "relaxation_volume_Å3": {"HSE06": 50.5, "DD-r²SCAN": 48.9, "r²SCAN": 46.3}, "relaxation_volume_with_the_Fermi_level_at_the_conduction_band_Å3": {"HSE06": 33.6, "DD-r²SCAN": 28.3, "r²SCAN": 31.3}, "slopes_of_the_formation_energy": {"meV_per_%_of_biaxial_strain": {"(0 0 1)": {"HSE06": -258, "DD-r²SCAN": -277, "r²SCAN": -268}}, "meV_per_%_of_strain_under_uniaxial_stress": {"[1 0 0]": {"HSE06": -117, "DD-r²SCAN": -100, "r²SCAN": -95}, "[1 1 0]": {"HSE06": -123, "DD-r²SCAN": -130, "r²SCAN": -127}, "[0 1 0]": {"HSE06": -131, "DD-r²SCAN": -123, "r²SCAN": -114}}}}], "levels": [{"transition": "(+2/+1)", "notes": ["In r²SCAN it lies outside the gap."], "above_the_valence_band_eV": {"HSE06": 0.6, "DD-r²SCAN": 2.22, "r²SCAN": -0.04}, "growth_of_its_distance_from_the_valence_band_meV_per_GPa": {"HSE06": 88, "DD-r²SCAN": 86, "r²SCAN": 68}, "growth_of_its_distance_from_the_conduction_band_meV_per_GPa": {"HSE06": 17, "DD-r²SCAN": 43, "r²SCAN": 25}}, {"transition": "(+1/-1)", "above_the_valence_band_eV": {"HSE06": 4.66, "DD-r²SCAN": 6.58, "r²SCAN": 3.81}, "growth_of_its_distance_from_the_valence_band_meV_per_GPa": {"HSE06": 84, "DD-r²SCAN": 81, "r²SCAN": 77}, "growth_of_its_distance_from_the_conduction_band_meV_per_GPa": {"HSE06": 21, "DD-r²SCAN": 48, "r²SCAN": 16}}], "agreement_of_the_methods": "Each of the defect's volumes and slopes has 3 methods. Of the 20 that aren't close to zero, they agree on every sign, and their range is a median 12% of the largest size. They agree on the order of the charges' volumes.", "series_in_HSE06": {"hydrostatic_pressure": {"volume_change_%": [-1.5, 0.0, 1.5], "pressure_GPa": [0.52, 0.0, -0.45], "band_gap_eV": [7.754, 7.702, 7.649], "charge_+2": {"change_in_formation_energy_meV": [29, 0, -18], "the_same_at_the_conduction_band_meV": [132, 0, -124], "mean_distance_from_Au_to_its_2_nearest_O_Å": [2.034, 2.034, 2.034]}, "charge_+1": {"change_in_formation_energy_meV": [71, 0, -66], "the_same_at_the_conduction_band_meV": [123, 0, -119], "mean_distance_from_Au_to_its_2_nearest_O_Å": [2.065, 2.064, 2.062]}, "charge_-1": {"change_in_formation_energy_meV": [155, 0, -156], "mean_distance_from_Au_to_its_1_nearest_Si_Å": [2.233, 2.235, 2.236]}, "(+2/+1)_above_the_valence_band_eV": [0.646, 0.603, 0.555], "(+1/-1)_above_the_valence_band_eV": [4.698, 4.611]}, "biaxial_strain_on_(0 0 1)": {"strain_%": [-2.0, -1.0, 0.0, 1.0, 2.0], "stress_GPa": [-1.82, -0.88, 0.0, 0.78, 1.53], "volume_change_per_unit_strain": 1.85, "band_gap_eV": [7.834, 7.768, 7.702, 7.633, 7.55], "rise_of_the_valence_top_beyond_its_mean_slope_meV": [-1, -1, 0, 4, 21], "charge_+2": {"change_in_formation_energy_meV": [105, 49, 0, -38, -42], "the_same_at_the_conduction_band_meV": [368, 181, 0, -176, -347], "mean_distance_from_Au_to_its_2_nearest_O_Å": [2.033, 2.033, 2.034, 2.034, 2.033]}, "charge_+1": {"change_in_formation_energy_meV": [201, 97, 0, -91, -168], "the_same_at_the_conduction_band_meV": [332, 163, 0, -160, -320], "mean_distance_from_Au_to_its_2_nearest_O_Å": [2.062, 2.064, 2.064, 2.062, 2.057]}, "charge_-1": {"change_in_formation_energy_meV": [501, 260, 0, -268, -592], "mean_distance_from_Au_to_its_1_nearest_Si_Å": [2.234, 2.233, 2.235, 2.234, 2.237]}, "(+2/+1)_above_the_valence_band_eV": [0.699, 0.651, 0.603, 0.55, 0.478]}, "uniaxial_stress_along_[1 0 0]_unless_another_is_named": {"strain_%": [-1.0, 0.0, 1.0], "stress_GPa": [-0.8, 0.0, 0.8], "volume_change_per_unit_strain": 0.89, "band_gap_eV": [7.733, 7.702, 7.657], "rise_of_the_valence_top_beyond_its_mean_slope_meV": [0, 0, 13], "charge_+2": {"direction": ["[0 1 0]", null, "[1 0 0]"], "change_in_formation_energy_meV": [-9, 0, -11], "the_same_at_the_conduction_band_meV": [53, 0, -102], "mean_distance_from_Au_to_its_2_nearest_O_Å": [2.036, 2.034, 2.035]}, "charge_+1": {"direction": ["[0 1 0]", null, "[1 0 0]"], "change_in_formation_energy_meV": [27, 0, -40], "the_same_at_the_conduction_band_meV": [58, 0, -85], "mean_distance_from_Au_to_its_2_nearest_O_Å": [2.065, 2.064, 2.064]}, "charge_-1": {"direction": ["[1 0 0]", null, "[0 1 0]"], "change_in_formation_energy_meV": [114, 0, -149], "mean_distance_from_Au_to_its_1_nearest_Si_Å": [2.234, 2.235, 2.235]}, "(+2/+1)_above_the_valence_band_eV": [0.639, 0.603, 0.575]}}, "run_times": ["HSE06 relaxation and search for lower states of the perfect supercell, in the DFT code (144 atoms): 24 s on one H200.", "HSE06 relaxation and search for lower states, in the DFT code, 4 runs (145 atoms): 27 to 44 s each on one H100.", "HSE06 relaxations and searches for lower states under strain of the perfect supercell, in the DFT code (144 atoms): 37 s on one H100.", "HSE06 relaxations and searches for lower states under strain of the perfect supercell, in the DFT code, 3 runs (144 atoms): 38 to 68 s each on one H200.", "HSE06 relaxations and searches for lower states under strain, in the DFT code, 3 runs (145 atoms): 154 to 172 s each on one H100.", "DD-r²SCAN relaxation and search for lower states of the perfect supercell, in the DFT code (144 atoms): 47 s on one H200.", "DD-r²SCAN relaxation and search for lower states, in the DFT code, 3 runs (145 atoms): 41 to 48 s each on one H100.", "r²SCAN relaxation and search for lower states of the perfect supercell, in the DFT code (144 atoms): 97 s on 8 vCPUs (AMD EPYC).", "r²SCAN relaxation and search for lower states, in the DFT code, 3 runs (145 atoms): 134 to 346 s each on 8 vCPUs (AMD EPYC, Intel Xeon)."]}